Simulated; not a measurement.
{"material": "amorphous Sb₂₂S₅₃.₈Se₂₄.₂", "family": "chalcogenide glasses", "design": {"Ge": 0, "As": 0, "Sb": 22, "Si": 0, "Ga": 0, "chalcogens": {"S": 69, "Se": 31}}, "nominal_atomic_percent": {"Sb": 22, "S": 53.82, "Se": 24.18}, "method": "One small cell of this glass. Two learned potentials were used, both NEPs fitted to r²SCAN-D3. The second is the first, fitted further with 1,739 structures of Sb with S, Se or Te. The second quenched this cell from the melt, at the density of its own larger glasses. The first's quench, which is also among the runs, only gave the glass's own record its density. r²SCAN-D3 in the DFT code relaxed the atoms without spin, with the volume held, and HSE06 was run on the result. A gap lies between a cell's highest filled and lowest empty levels at Γ. The gap without tail states leaves about four orbitals per hundred atoms out of each band. The formation energy is from the elements' crystals, with no correction. The quench is many orders of magnitude faster than any real melt's, and the glass has no hydrogen or pores, so a deposited film may be denser or lighter. This composition may crystallise or unmix when it is really melted. The potentials' structures are approximate, which can leave the gaps a little too narrow, and the second's haven't been compared with measurements. No glass with Sb and without Ge was compared with measurements.", "check_against_measurements": "None of these values has been checked against measurements.", "atoms_in_the_cell": {"S": 44, "Sb": 18, "Se": 20}, "shows_crystalline_order": false, "formation_energy_ev_per_atom": -0.052, "r2scan_gap_ev": null, "r2scan_gap_without_tail_states_ev": 1.711, "hse06_gap_ev": null, "hse06_gap_without_tail_states_ev": 2.273, "relaxation": {"converged": true, "largest_force_left_ev_per_angstrom": 0.029}, "structure_from_the_learned_potential": {"cubic_cell_side_angstrom": 13.314, "positions_angstrom": {"S": [[8.671, 7.042, 6.007], [0.82, 4.224, 9.547], [9.747, 10.415, 1.686], [5.613, 9.855, 6.363], [10.363, 6.023, 5.392], [7.857, 3.375, 1.972], [10.939, 5.366, 1.262], [7.035, 2.457, 6.609], [1.728, 9.28, 11.027], [8.427, 12.179, 7.519], [4.354, 5.681, 2.236], [11.148, 0.594, 1.057], [6.149, 3.13, 10.825], [6.055, 7.858, 8.946], [11.42, 9.199, 9.861], [4.554, 4.054, 0.997], [7.109, 5.908, 5.316], [11.936, 8.814, 12.782], [0.544, 2.676, 1.362], [13.104, 3.89, 6.439], [9.695, 11.394, 11.519], [6.102, 6.754, 1.966], [0.661, 5.993, 12.733], [0.326, 2.22, 9.521], [8.453, 12.64, 12.57], [5.746, 0.706, 0.723], [12.881, 8.522, 1.264], [9.566, 6.859, 1.544], [10.451, 5.84, 11.329], [4.414, 10.768, 12.792], [10.566, 4.439, 12.782], [5.694, 9.787, 8.397], [10.594, 12.505, 4.482], [12.359, 3.452, 4.578], [2.793, 0.838, 3.496], [0.824, 9.719, 7.874], [2.697, 12.709, 8.855], [6.575, 10.603, 2.118], [8.885, 1.26, 12.021], [2.541, 2.584, 4.512], [5.969, 7.401, 0.027], [0.944, 0.175, 12.433], [3.56, 6.169, 10.941], [12.591, 9.618, 6.556]], "Sb": [[2.526, 7.632, 12.662], [3.871, 0.332, 10.783], [7.771, 10.886, 5.564], [13.132, 0.643, 2.557], [1.875, 1.411, 7.718], [9.192, 0.069, 2.611], [0.254, 7.99, 9.581], [11.324, 5.273, 7.594], [11.51, 11.24, 13.241], [4.603, 12.013, 1.643], [9.799, 0.607, 6.396], [6.361, 4.754, 7.391], [10.922, 8.587, 2.771], [1.021, 4.156, 3.217], [7.659, 1.41, 9.873], [2.152, 4.314, 11.68], [5.66, 2.368, 2.532], [6.696, 9.846, 13.106]], "Se": [[11.666, 13.148, 8.078], [6.143, 12.635, 10.091], [0.012, 13.311, 6.479], [1.798, 7.181, 5.372], [12.888, 12.361, 11.136], [2.323, 9.688, 2.833], [6.546, 12.99, 4.454], [9.304, 2.614, 3.435], [5.41, 1.051, 6.092], [3.53, 8.277, 4.249], [3.012, 12.526, 5.085], [10.733, 9.144, 7.748], [3.902, 4.576, 6.464], [8.228, 5.949, 10.948], [1.234, 11.131, 4.353], [2.948, 6.562, 7.317], [4.32, 2.697, 9.652], [1.167, 12.278, 0.968], [9.672, 3.448, 8.047], [8.127, 8.014, 9.783]]}}, "structure_relaxed_by_dft": {"cubic_cell_side_angstrom": 13.314, "positions_angstrom": {"S": [[8.875, 6.975, 5.609], [0.34, 4.29, 10.016], [9.595, 10.235, 1.422], [4.976, 10.113, 6.728], [10.687, 6.044, 5.325], [8.239, 3.102, 1.775], [10.974, 5.387, 1.1], [7.065, 2.374, 6.776], [1.851, 9.126, 11.314], [8.189, 11.765, 7.608], [4.577, 5.648, 1.723], [11.072, 0.274, 1.046], [6.304, 3.209, 10.447], [6.212, 7.811, 8.818], [11.91, 9.121, 9.868], [4.864, 3.898, 0.672], [7.32, 5.754, 5.014], [11.853, 8.29, 12.874], [0.106, 2.797, 1.328], [13.313, 4.019, 6.458], [9.834, 11.326, 11.368], [6.237, 6.816, 1.419], [0.979, 5.779, 13.283], [13.015, 2.342, 9.74], [8.626, 12.64, 12.435], [5.884, 0.633, 0.758], [12.67, 8.393, 1.442], [9.521, 6.507, 2.053], [10.536, 5.884, 11.049], [4.112, 11.074, 12.958], [10.217, 4.651, 12.632], [5.204, 9.585, 8.691], [10.425, 12.14, 4.552], [12.461, 3.07, 4.843], [2.715, 1.366, 3.247], [1.152, 9.408, 7.772], [2.455, 13.01, 9.44], [6.241, 10.51, 2.245], [9.025, 1.231, 11.863], [2.671, 3.258, 3.973], [6.038, 7.767, 12.9], [0.45, 0.393, 12.21], [3.567, 5.891, 11.073], [13.005, 8.629, 6.622]], "Sb": [[2.781, 7.42, 12.85], [4.012, 0.544, 11.264], [7.126, 10.831, 5.664], [13.033, 0.634, 2.45], [1.239, 1.897, 7.91], [9.243, 13.232, 2.661], [0.736, 7.803, 9.648], [11.318, 5.3, 7.641], [11.479, 10.742, 13.174], [4.458, 12.208, 1.828], [9.592, 0.186, 6.469], [6.78, 4.818, 7.264], [10.649, 8.571, 2.884], [0.503, 4.304, 3.156], [7.722, 1.284, 9.689], [2.082, 4.108, 11.856], [5.962, 2.471, 2.397], [6.459, 10.25, 13.132]], "Se": [[11.391, 12.831, 8.215], [5.996, 12.711, 10.135], [13.207, 13.311, 6.807], [2.328, 6.998, 4.903], [0.641, 12.306, 10.576], [2.15, 9.964, 2.857], [6.261, 13.111, 4.572], [9.292, 2.397, 3.598], [5.289, 1.069, 6.321], [3.753, 8.483, 3.688], [2.665, 13.182, 4.996], [11.038, 8.827, 7.897], [4.163, 4.516, 6.81], [8.59, 7.067, 11.533], [1.208, 11.38, 4.502], [3.253, 6.662, 7.018], [4.315, 2.651, 9.673], [1.275, 12.666, 0.736], [9.587, 3.535, 7.896], [8.128, 8.597, 9.897]]}}, "notes_on_the_results": {"why_null": "Values of r2scan_gap_ev and hse06_gap_ev that aren't known to be sound are left out."}, "run_times": ["the first learned potential's quench at 0.5 K/ps in LAMMPS, 4 melts to a run, 4 runs (399 to 401 atoms): 4,946 to 6,105 s each on 4 vCPUs (AMD EPYC, Intel Xeon).", "the second learned potential's quench at 0.5 K/ps in LAMMPS, 16 melts to a run: 7,625 s on 16 vCPUs (AMD EPYC).", "the second learned potential's quench of small cells in LAMMPS, 6 cells to a run: 125 s on 8 vCPUs (AMD EPYC).", "r²SCAN-D3 relaxation of the atoms in the DFT code, 6 cells to a run: 301 s on 16 vCPUs (AMD EPYC).", "HSE06 single point, 6 cells to a run: 130 s on 16 vCPUs (AMD EPYC).", "r²SCAN-D3 single point, 6 cells to a run: 70 s on 16 vCPUs (Intel Xeon)."]}